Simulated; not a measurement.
{"formula": "CmRhIr", "space_group": "Imma", "property": "Bader charges", "method": {"name": "r²SCAN, with Bader's analysis of the density", "program": "our DFT code", "known_error": "In our tests on over 100 crystals, our DFT code's and VASP's mean charges of an element differed by 0.01 e in the median, and by about 0.3 e at most, in perchlorates, where our DFT code's match a calculation with all the electrons."}, "notes": ["A Bader charge is not an oxidation state: in a salt it's usually smaller, and in an alloy it also counts how the atoms share the space.", "Our own script averages the atoms' charges, and gives any maximum of the density on a bond between two like atoms of a non-metal or metalloid to those atoms.", "Electrons between the atoms, as in an electride, count as an atom's unless the density has a maximum there.", "The values leave out spin–orbit coupling.", "The remaining notes are on the crystal's structure and ground state.", "Nearly all the compounds of Cm from which the hull is built are copies of like elements' compounds, so a missing competing phase is likelier than usual.", "r²SCAN can choose the wrong magnetic order in a metal."], "values": {"mean_charges_e": {"Cm": 1.38, "Rh": -0.54, "Ir": -0.85}, "mean_basin_volumes_Å3": {"Cm": 18.0, "Rh": 16.9, "Ir": 19.2}}, "structure": {"cell": {"a": 5.345, "b": 5.341, "c": 7.59}, "sites": [["Cm", "4e", 0, 0.25, 0.624], ["Rh", "4a", 0, 0, 0], ["Ir", "4c", 0.25, 0.25, 0.25]], "relaxed_in": "r²SCAN", "starting_structure": "a guess, made by putting other elements into another crystal's structure, with its cell estimated from like compounds, by learned potentials and a fit to DFT's volumes"}, "ground_state": {"method": "r²SCAN", "program": "our DFT code", "energy_above_hull_meV_per_atom": 0, "magnetic_order": "ferromagnetic"}, "run_times": {"this_property": ["Our DFT code, r²SCAN single point with Bader charges (6 atoms, 10×10×10 k-mesh, spin-polarised): 20 s on 16 vCPUs (AMD EPYC)."]}}